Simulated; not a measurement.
{"formula": "BaAg2Ga", "space_group": "P6_3/mmc", "property": "orbital make-up of the electronic states", "method": {"name": "r²SCAN, with Löwdin's projections of the states", "program": "our DFT code", "known_error": "In our tests on 61 crystals, our DFT code and VASP agreed within 0.05 eV on a centre and 1 point on a share nine times in ten, but another choice of orbitals often changes a share by 10 to 60% of itself, and typically moves a centre by 0.1 eV, or by 0.3 for an early metal's d and 0.7 for a metal's p."}, "notes": ["Our DFT code projects the states on free atoms' orbitals, made orthogonal by Löwdin's method, and our own script averages over energy, so counts and shares are approximate.", "A shell's centre is the mean energy of the middle 80% of its filled states, over all its element's atoms, and its marks are the means around their 10% and 90% points. Its count includes its share of the bonds, so a formally empty shell has one too.", "Energies are from the Fermi level, and states are counted down to −12 eV, or −17 for Ba 5p, Ga 4s and Ga 4p. A shell may have gaps between its marks, so its centre is a mean and needn't be a level. Weight in a distant band can pull a mark far out, and the centre too.", "Densities of states are of both spins, and are converged to about 5%, except beside narrow peaks and in dips. Those at the Fermi level are averaged over about 0.1 eV, so beside a steep edge they take in its tail.", "The rest of the states lies in shells that aren't named, such as most elements' outer s, or in no orbital, as between the atoms. Most metals' empty p shells aren't projected on, so their neighbours' counts and shares take in part of that weight.", "The empty d shell of Ba is projected on for the shares, and not for the counts.", "The d shell of Ba is wide enough to take in part of the neighbours' states, so its weight at the Fermi level can be too high.", "These states are calculated without spin–orbit coupling, which would split Ba 5p."], "caution": "The crystal's structure or ground state is in some doubt; see the notes after the results.", "structure": {"cell": {"a": 4.612, "c": 11.542}, "sites": [["Ba", "2c", "1/3", "2/3", 0.25], ["Ag", "4f", "1/3", "2/3", 0.544], ["Ga", "2a", 0, 0, 0]], "relaxed_in": "r²SCAN", "starting_structure": "a guess, made by putting other elements into a known structure and scaling its cell"}, "values": {"filled_shells": {"Ba 5p": {"electrons_per_atom": 6.0, "centre_eV": -14.21, "lower_mark_eV": -14.3, "upper_mark_eV": -14.1}, "Ag 4d": {"electrons_per_atom": 9.8, "centre_eV": -5.09, "lower_mark_eV": -5.9, "upper_mark_eV": -4.3}, "Ga 4s": {"electrons_per_atom": 1.5, "centre_eV": -6.33, "lower_mark_eV": -7.9, "upper_mark_eV": -1.8}, "Ga 4p": {"electrons_per_atom": 3.0, "centre_eV": -2.08, "lower_mark_eV": -5.8, "upper_mark_eV": -0.2}}, "states_at_the_fermi_level_per_eV_per_atom": 0.52, "mean_states_per_eV_per_atom_in_ranges_from_the_fermi_level": {"−1.5 to 0 eV": 0.45, "−0.3 to 0 eV": 0.64, "0 to 0.3 eV": 0.44, "0 to 1.5 eV": 0.52}, "shares_at_the_fermi_level_percent": {"Ga 4p": 47, "Ba 5d": 30, "Ag 4d": 7, "Ga 4s": 2, "the rest": 13}, "states_at_the_fermi_level_per_eV_per_atom_of_its_element": {"Ba 5d": 0.63, "Ag 4d": 0.078, "Ga 4s": 0.05, "Ga 4p": 0.97}}, "ground_state": {"method": "r²SCAN", "program": "our DFT code", "energy_above_hull_meV_per_atom": 68, "magnetic_order": "none"}, "notes_on_the_results": {"notes": ["Within 1.5 eV of the Fermi level the density of states, per eV and atom and averaged over about 0.1 eV, is highest (0.88) at +0.80 eV. It stays above half of that from +0.38 to +1.03 eV. Within 1.5 eV of the Fermi level it is lowest (0.31) at the lower end of that range.", "The remaining notes are on the crystal's structure and ground state.", "The crystal's relaxation moved far from the starting structure."]}, "run_times": {"this_property": ["Our DFT code, r²SCAN single point with density of states, 2 runs (8 atoms, 243 k-points, 1,734-point k-mesh for the density of states): 41 to 42 s each on 4 vCPUs (AMD EPYC).", "Of these, the runs added for the analysis of the shells (methods run: r²SCAN) used 2.8 vCPU-minutes.", "Of these, the runs added for the analysis of the Fermi level (methods run: r²SCAN) used 2.7 vCPU-minutes.", "A calculation may also rest on runs that weren't added for it."]}}